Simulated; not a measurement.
{"formula": "Li3GaH6", "space_group": "P2_1/c", "property": "band gap", "method": {"name": "HSE06, without phonons or spin–orbit coupling, but for the values that name the coupling", "program": "dft", "known_error": "In our tests on 150 semiconductors to which it gave 1 to 4 eV, HSE06 missed the measured gap by 0.3 eV on average, and was up to about 1 eV too narrow in ionic ones."}, "notes": ["Coordinates of k are in the reciprocal axes of the conventional cell."], "values": {"band_gap_eV": 3.43, "gap_type": "direct", "valence_top_at": "Γ", "conduction_bottom_at": "Γ", "least_direct_gap_eV": 3.43, "band_gap_with_spin_orbit_eV": 3.42}, "structure": {"cell": {"a": 4.703, "b": 5, "c": 8.52, "beta": 124.35}, "sites": [["Li", "2a", 0, 0, 0], ["Li", "4e", 0.24, 0.0614, 0.7254], ["Ga", "2d", 0.5, 0, 0.5], ["H", "4e", 0.1427, 0.0728, 0.2687], ["H", "4e", 0.2342, 0.6751, 0.0428], ["H", "4e", 0.4175, 0.2079, 0.0882]], "relaxed_in": "r²SCAN", "starting_structure": "a guess, made by putting other elements into a known structure and scaling its cell"}, "ground_state": {"method": "r²SCAN", "program": "dft", "energy_above_hull_meV_per_atom": 85, "band_gap_eV": 2.81, "magnetic_order": "none"}, "notes_on_the_results": {"notes": ["The valence bands are as high at a point near k = (0.03, 0.07, 0.02), to within 0.01 eV.", "The gap with spin–orbit coupling is HSE06's, less the 0.01 eV that the coupling takes from the gap in r²SCAN on this structure.", "The remaining notes are on the crystal's structure and ground state.", "Another structure of this formula, one built by analogy with a form of Li₃AlH₆, in space group R-3, lies 8 meV per atom below the crystal."]}, "run_times": {"this_property": ["HSE06 single point with band energies (20 atoms, 60 k-points, bands at 4 k-points): 14 s on 16 vCPUs (Intel Xeon).", "r²SCAN+SOC single point with band energies (20 atoms, 60 k-points, with a search for the band edges over many further k-points): 7 s on 16 vCPUs (Intel Xeon).", "Together these used 5.6 vCPU-minutes.", "Of these, the runs added for a study of the band edges with spin–orbit coupling (methods run: r²SCAN+SOC) used 1.9 vCPU-minutes.", "A calculation may also rest on runs that weren't added for it."]}}